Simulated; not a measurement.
{"material": "amorphous Sb₂₃Se₇₇", "family": "chalcogenide glasses", "design": {"Ge": 0, "As": 0, "Sb": 23, "Si": 0, "Ga": 0, "chalcogens": {"Se": 100}}, "nominal_atomic_percent": {"Sb": 23, "Se": 77.0}, "method": "One small cell of this glass. Two learned potentials were used, both NEPs fitted to r²SCAN-D3. The second is the first, fitted further with 1,739 structures of Sb with S, Se or Te. The second quenched this cell from the melt, at the density of its own larger glasses. The first's quench, which is also among the runs, only gave the glass's own record its density. r²SCAN-D3 in the DFT code relaxed the atoms without spin, with the volume held, and HSE06 was run on the result. A gap lies between a cell's highest filled and lowest empty levels at Γ. The gap without tail states leaves about four orbitals per hundred atoms out of each band. The formation energy is from the elements' crystals, with no correction. The quench is many orders of magnitude faster than any real melt's, and the glass has no hydrogen or pores, so a deposited film may be denser or lighter. This composition may crystallise or unmix when it is really melted. The potentials' structures are approximate, which can leave the gaps a little too narrow, and the second's haven't been compared with measurements. No glass with Sb and without Ge was compared with measurements.", "check_against_measurements": "None of these values has been checked against measurements.", "atoms_in_the_cell": {"Sb": 18, "Se": 60}, "shows_crystalline_order": false, "formation_energy_ev_per_atom": -0.067, "r2scan_gap_ev": null, "r2scan_gap_without_tail_states_ev": 1.52, "hse06_gap_ev": null, "hse06_gap_without_tail_states_ev": 2.001, "relaxation": {"converged": true, "largest_force_left_ev_per_angstrom": 0.044}, "structure_from_the_learned_potential": {"cubic_cell_side_angstrom": 13.458, "positions_angstrom": {"Sb": [[13.277, 11.297, 11.74], [8.542, 1.531, 13.086], [12.09, 0.431, 0.827], [4.184, 0.571, 5.967], [6.931, 5.99, 10.373], [2.423, 12.999, 2.845], [6.188, 4.587, 5.612], [8.782, 13.309, 4.966], [8.937, 10.389, 0.272], [10.645, 13.416, 8.483], [10.15, 4.223, 10.422], [3.505, 0.053, 10.994], [4.425, 8.743, 3.257], [0.256, 1.671, 10.019], [11.307, 8.263, 8.644], [1.091, 2.722, 4.275], [11.701, 6.975, 12.383], [5.419, 2.962, 8.897]], "Se": [[1.534, 7.481, 9.156], [4.063, 4.84, 2.243], [3.593, 6.356, 4.018], [1.958, 1.955, 1.952], [1.366, 7.217, 0.867], [4.423, 9.504, 10.792], [7.104, 12.527, 6.855], [12.437, 5.516, 10.273], [7.277, 10.865, 2.263], [11.315, 4.077, 3.013], [9.305, 9.789, 7.85], [4.846, 6.123, 0.465], [8.779, 6.761, 2.002], [13.264, 7.285, 4.326], [5.952, 10.596, 9.411], [12.69, 4.38, 1.134], [11.92, 2.747, 13.062], [9.612, 0.366, 1.7], [2.868, 6.515, 12.682], [8.907, 10.913, 3.947], [5.546, 13.147, 0.143], [2.296, 6.964, 6.991], [10.364, 8.499, 1.531], [9.9, 6.594, 5.469], [13.054, 2.761, 7.698], [8.053, 7.299, 4.19], [10.911, 9.137, 11.086], [5.02, 5.521, 8.612], [2.156, 0.421, 8.785], [11.224, 12.883, 12.019], [5.721, 9.16, 5.472], [11.374, 8.404, 5.111], [9.422, 5.69, 12.492], [1.452, 9.822, 9.036], [5.278, 9.818, 12.977], [7.35, 12.845, 12.102], [10.719, 2.481, 7.669], [1.764, 3.657, 10.73], [7.334, 2.834, 7.128], [7.057, 3.39, 10.897], [3.591, 2.602, 11.767], [4.877, 13.42, 3.556], [13.051, 10.352, 0.732], [8.038, 13.453, 8.788], [3.94, 3.194, 5.724], [7.71, 3.234, 3.907], [8.965, 5.839, 8.748], [7.258, 8.59, 12.813], [1.45, 13.236, 12.602], [2.449, 10.033, 4.481], [6.266, 1.928, 0.832], [1.542, 0.257, 5.282], [7.349, 8.784, 8.735], [12.888, 10.295, 7.922], [10.926, 12.45, 6.137], [7.526, 4.124, 1.808], [1.813, 9.541, 0.845], [3.901, 10.458, 6.283], [0.341, 5.933, 6.168], [12.009, 1.997, 3.84]]}}, "structure_relaxed_by_dft": {"cubic_cell_side_angstrom": 13.458, "positions_angstrom": {"Sb": [[0.023, 11.483, 11.765], [8.354, 1.489, 13.211], [12.196, 0.491, 1.153], [4.141, 0.173, 6.335], [7.041, 6.349, 10.235], [2.585, 12.698, 2.977], [6.038, 4.448, 5.195], [8.376, 13.314, 4.656], [9.154, 10.686, 0.38], [10.65, 0.529, 8.034], [10.292, 4.269, 10.55], [3.606, 13.219, 10.859], [3.899, 8.713, 3.349], [0.32, 2.089, 9.889], [11.276, 8.311, 8.945], [1.285, 2.518, 4.273], [11.787, 6.816, 12.764], [5.828, 3.196, 8.72]], "Se": [[1.284, 7.777, 9.088], [4.086, 4.916, 2.461], [2.74, 6.377, 3.799], [2.233, 1.653, 2.029], [1.445, 7.189, 0.171], [4.668, 9.019, 10.853], [6.981, 12.707, 6.932], [12.639, 5.447, 10.654], [7.155, 10.763, 2.053], [11.471, 4.044, 3.1], [9.353, 10.069, 8.502], [4.982, 6.385, 0.826], [8.73, 6.897, 1.904], [12.46, 7.5, 4.569], [5.785, 10.394, 9.335], [13.118, 4.318, 1.478], [12.473, 2.718, 13.313], [9.646, 0.49, 1.819], [3.349, 6.394, 12.572], [8.536, 10.817, 3.961], [5.294, 12.768, 13.133], [1.803, 6.692, 7.054], [10.404, 8.525, 1.673], [8.991, 6.787, 5.697], [13.297, 2.791, 7.401], [7.593, 7.412, 3.888], [11.18, 9.025, 11.469], [5.167, 5.723, 8.519], [1.502, 13.419, 9.089], [11.527, 13.142, 12.097], [5.488, 9.148, 5.371], [10.666, 8.461, 5.753], [9.565, 5.452, 12.736], [1.233, 10.099, 8.709], [5.878, 9.129, 12.919], [7.422, 12.657, 12.126], [10.943, 3.068, 7.339], [2.508, 3.496, 9.829], [7.713, 3.467, 6.916], [7.172, 3.806, 10.917], [3.752, 2.335, 11.448], [4.988, 12.909, 4.01], [13.237, 10.416, 0.755], [8.092, 0.41, 8.668], [4.024, 2.805, 5.953], [7.81, 3.254, 3.736], [9.304, 6.082, 8.901], [8.122, 8.962, 12.165], [1.943, 12.924, 12.823], [2.102, 9.923, 4.817], [6.068, 1.79, 0.815], [1.458, 0.031, 5.261], [7.302, 8.931, 8.18], [12.496, 10.595, 7.973], [10.641, 12.728, 5.819], [7.329, 3.853, 1.533], [1.912, 9.478, 0.806], [3.646, 10.015, 6.654], [13.248, 5.918, 6.124], [12.145, 1.903, 3.848]]}}, "notes_on_the_results": {"why_null": "Values of r2scan_gap_ev and hse06_gap_ev that aren't known to be sound are left out."}, "run_times": ["the first learned potential's quench at 0.5 K/ps in LAMMPS, 4 melts to a run, 4 runs (400 atoms): 6,421 to 6,570 s each on 4 vCPUs (AMD EPYC).", "the second learned potential's quench at 0.5 K/ps in LAMMPS, 16 melts to a run: 4,441 s on 16 vCPUs (Intel Xeon).", "the second learned potential's quench of small cells in LAMMPS, 6 cells to a run: 155 s on 8 vCPUs (AMD EPYC).", "r²SCAN-D3 relaxation of the atoms in the DFT code, 6 cells to a run: 281 s on 16 vCPUs (AMD EPYC).", "HSE06 single point, 6 cells to a run: 548 s on 16 vCPUs (Intel Xeon).", "r²SCAN-D3 single point, 6 cells to a run: 82 s on 16 vCPUs (Intel Xeon)."]}